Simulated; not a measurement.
{"series": "On β-ZrF₄(100), one Zr atom takes one PMe₃ after another", "what_changes": "their number", "about": "These values are gathered from the members' own records, and the series may have further members that aren't given here. A pair of members is compared in the methods that have both. The methods disagree on it if two put it in opposite orders, each by more than any stated margin, and it's otherwise too close to tell if one is within that margin. Signs are counted likewise. A percentage is null where the mean size is within the margin. Agreement between methods doesn't show that they're right.", "quantities": [{"quantity": "the energy to take up the last ligand, in eV", "methods_and_checks": ["A model of a step in thermal atomic layer etching. Materials and reagents are varied systematically, so this pair needn't be a known or workable etch. Each value is the energy of its equation's right side less the left, so a large positive one is a very unfavourable step. What isn't in square brackets is a gas. Each gas is the one written molecule, though some would condense or form dimers, as those of Al and Ga do strongly. Plane-wave PAW DFT, with no zero-point terms. Learned potentials proposed the structures, r²SCAN+rVV10 converged them, and any other method is a single point on those. RPBE has no dispersion term, so can put a state that dispersion binds, as it does a large adsorbed molecule, far too high. This sort of step hasn't been checked against measurements on surfaces. With two or more ligands on the atom, one search alone can miss a far lower form. "], "members": [{"member": "1", "note": "[surface] + PMe₃ → [Zr with 1 PMe₃]. PMe₃ is trimethylphosphine.", "r²SCAN+rVV10": -1.68, "HSE06-D3(BJ)": -1.72, "rev-vdW-DF2": -1.44, "RPBE": -0.58, "ωB97M-V": -1.6}, {"member": "2", "note": "[Zr with 1 PMe₃] + PMe₃ → [Zr with 2 PMe₃]. PMe₃ is trimethylphosphine. By a learned potential, the surface with 2 PMe₃ on its Zr atom is metastable by about 1.1 eV.", "r²SCAN+rVV10": -0.5, "HSE06-D3(BJ)": -0.4, "rev-vdW-DF2": -0.25, "RPBE": 1.13, "ωB97M-V": -0.47}], "agreement": {"margin": 0.03, "all methods but RPBE": {"on_each_member's_sign": {"agree": 2, "disagree": 0}, "on_each_pair's_order": {"agree": 1, "disagree": 0}}, "all methods": {"on_each_member's_sign": {"agree": 1, "disagree": 1}, "on_each_pair's_order": {"agree": 1, "disagree": 0}}, "HSE06-D3(BJ) against r²SCAN+rVV10": {"on_each_member's_sign": {"agree": 2, "disagree": 0}, "on_each_pair's_order": {"agree": 1, "disagree": 0}, "mean_difference": 0.03, "mean_absolute_difference_as_percent_of_the_mean_size": 6.4, "mean_absolute_difference_in_changes_between_members_as_percent_of_their_mean_size": 11.9}, "rev-vdW-DF2 against r²SCAN+rVV10": {"on_each_member's_sign": {"agree": 2, "disagree": 0}, "on_each_pair's_order": {"agree": 1, "disagree": 0}, "mean_difference": 0.245, "mean_absolute_difference_as_percent_of_the_mean_size": 22.5, "mean_absolute_difference_in_changes_between_members_as_percent_of_their_mean_size": 0.8}, "ωB97M-V against r²SCAN+rVV10": {"on_each_member's_sign": {"agree": 2, "disagree": 0}, "on_each_pair's_order": {"agree": 1, "disagree": 0}, "mean_difference": 0.055, "mean_absolute_difference_as_percent_of_the_mean_size": 5.0, "mean_absolute_difference_in_changes_between_members_as_percent_of_their_mean_size": 4.2}, "RPBE against r²SCAN+rVV10": {"on_each_member's_sign": {"agree": 1, "disagree": 1}, "on_each_pair's_order": {"agree": 1, "disagree": 0}, "mean_difference": 1.36, "mean_absolute_difference_as_percent_of_the_mean_size": 125.2, "mean_absolute_difference_in_changes_between_members_as_percent_of_their_mean_size": 44.9}}}, {"quantity": "the energy for the atom to leave with its ligands, in eV", "methods_and_checks": ["A model of a step in thermal atomic layer etching. Materials and reagents are varied systematically, so this pair needn't be a known or workable etch. Each value is the energy of its equation's right side less the left, so a large positive one is a very unfavourable step. What isn't in square brackets is a gas. Each gas is the one written molecule, though some would condense or form dimers, as those of Al and Ga do strongly. Plane-wave PAW DFT, with no zero-point terms. Learned potentials proposed the structures, r²SCAN+rVV10 converged them, and any other method is a single point on those. RPBE has no dispersion term, so can put a state that dispersion binds, as it does a large adsorbed molecule, far too high. This sort of step hasn't been checked against measurements on surfaces. With two or more ligands on the atom, one search alone can miss a far lower form. "], "members": [{"member": "1", "note": "[Zr with 1 PMe₃] → [vacancy] + ZrF₄(PMe₃).", "r²SCAN+rVV10": 4.21, "HSE06-D3(BJ)": 3.9, "rev-vdW-DF2": 3.22, "RPBE": 0.72, "ωB97M-V": 4.23}, {"member": "2", "note": "[Zr with 2 PMe₃] → [vacancy] + ZrF₄(PMe₃)₂. By a learned potential, the surface with 2 PMe₃ on its Zr atom is metastable by about 1.1 eV.", "r²SCAN+rVV10": 3.97, "HSE06-D3(BJ)": 3.58, "rev-vdW-DF2": 2.85, "RPBE": -0.55, "ωB97M-V": 3.99}], "agreement": {"margin": 0.03, "all methods but RPBE": {"on_each_member's_sign": {"agree": 2, "disagree": 0}, "on_each_pair's_order": {"agree": 1, "disagree": 0}}, "all methods": {"on_each_member's_sign": {"agree": 1, "disagree": 1}, "on_each_pair's_order": {"agree": 1, "disagree": 0}}, "HSE06-D3(BJ) against r²SCAN+rVV10": {"on_each_member's_sign": {"agree": 2, "disagree": 0}, "on_each_pair's_order": {"agree": 1, "disagree": 0}, "mean_difference": -0.35, "mean_absolute_difference_as_percent_of_the_mean_size": 8.6, "mean_absolute_difference_in_changes_between_members_as_percent_of_their_mean_size": 33.3}, "rev-vdW-DF2 against r²SCAN+rVV10": {"on_each_member's_sign": {"agree": 2, "disagree": 0}, "on_each_pair's_order": {"agree": 1, "disagree": 0}, "mean_difference": -1.05, "mean_absolute_difference_as_percent_of_the_mean_size": 25.8, "mean_absolute_difference_in_changes_between_members_as_percent_of_their_mean_size": 54.2}, "ωB97M-V against r²SCAN+rVV10": {"on_each_member's_sign": {"agree": 2, "disagree": 0}, "on_each_pair's_order": {"agree": 1, "disagree": 0}, "mean_difference": 0.02, "mean_absolute_difference_as_percent_of_the_mean_size": 0.5, "mean_absolute_difference_in_changes_between_members_as_percent_of_their_mean_size": 0.0}, "RPBE against r²SCAN+rVV10": {"on_each_member's_sign": {"agree": 1, "disagree": 1}, "on_each_pair's_order": {"agree": 1, "disagree": 0}, "mean_difference": -4.01, "mean_absolute_difference_as_percent_of_the_mean_size": 97.9, "mean_absolute_difference_in_changes_between_members_as_percent_of_their_mean_size": 429.2}}}, {"quantity": "the energy of the whole removal from this site, in eV", "methods_and_checks": ["A model of a step in thermal atomic layer etching. Materials and reagents are varied systematically, so this pair needn't be a known or workable etch. Each value is the energy of its equation's right side less the left, so a large positive one is a very unfavourable step. What isn't in square brackets is a gas. Each gas is the one written molecule, though some would condense or form dimers, as those of Al and Ga do strongly. Plane-wave PAW DFT, with no zero-point terms. Learned potentials proposed the structures, r²SCAN+rVV10 converged them, and any other method is a single point on those. RPBE has no dispersion term, so can put a state that dispersion binds, as it does a large adsorbed molecule, far too high. This sort of step hasn't been checked against measurements on surfaces. With two or more ligands on the atom, one search alone can miss a far lower form. "], "members": [{"member": "1", "note": "[surface] + PMe₃ → [vacancy] + ZrF₄(PMe₃).", "r²SCAN+rVV10": 2.53, "HSE06-D3(BJ)": 2.19, "rev-vdW-DF2": 1.77, "RPBE": 0.13, "ωB97M-V": 2.63}, {"member": "2", "note": "[surface] + 2 PMe₃ → [vacancy] + ZrF₄(PMe₃)₂.", "r²SCAN+rVV10": 1.79, "HSE06-D3(BJ)": 1.47, "rev-vdW-DF2": 1.15, "RPBE": -0.01, "ωB97M-V": 1.92}], "agreement": {"margin": 0.03, "all methods but RPBE": {"on_each_member's_sign": {"agree": 2, "disagree": 0}, "on_each_pair's_order": {"agree": 1, "disagree": 0}}, "all methods": {"on_each_member's_sign": {"agree": 1, "disagree": 0, "too_close_to_tell": 1}, "on_each_pair's_order": {"agree": 1, "disagree": 0}}, "HSE06-D3(BJ) against r²SCAN+rVV10": {"on_each_member's_sign": {"agree": 2, "disagree": 0}, "on_each_pair's_order": {"agree": 1, "disagree": 0}, "mean_difference": -0.33, "mean_absolute_difference_as_percent_of_the_mean_size": 15.3, "mean_absolute_difference_in_changes_between_members_as_percent_of_their_mean_size": 2.7}, "rev-vdW-DF2 against r²SCAN+rVV10": {"on_each_member's_sign": {"agree": 2, "disagree": 0}, "on_each_pair's_order": {"agree": 1, "disagree": 0}, "mean_difference": -0.7, "mean_absolute_difference_as_percent_of_the_mean_size": 32.4, "mean_absolute_difference_in_changes_between_members_as_percent_of_their_mean_size": 16.2}, "ωB97M-V against r²SCAN+rVV10": {"on_each_member's_sign": {"agree": 2, "disagree": 0}, "on_each_pair's_order": {"agree": 1, "disagree": 0}, "mean_difference": 0.115, "mean_absolute_difference_as_percent_of_the_mean_size": 5.3, "mean_absolute_difference_in_changes_between_members_as_percent_of_their_mean_size": 4.1}, "RPBE against r²SCAN+rVV10": {"on_each_member's_sign": {"agree": 1, "disagree": 0, "too_close_to_tell": 1}, "on_each_pair's_order": {"agree": 1, "disagree": 0}, "mean_difference": -2.1, "mean_absolute_difference_as_percent_of_the_mean_size": 97.2, "mean_absolute_difference_in_changes_between_members_as_percent_of_their_mean_size": 81.1}}}, {"quantity": "the energy of the whole removal from the bulk crystal, in eV", "methods_and_checks": ["A model of a step in thermal atomic layer etching. Materials and reagents are varied systematically, so this pair needn't be a known or workable etch. Each value is the energy of its equation's right side less the left, so a large positive one is a very unfavourable step. What isn't in square brackets is a gas. Each gas is the one written molecule, though some would condense or form dimers, as those of Al and Ga do strongly. Plane-wave PAW DFT, with no zero-point terms. Learned potentials proposed the structures, r²SCAN+rVV10 converged them, and any other method is a single point on those. RPBE has no dispersion term, so can put a state that dispersion binds, as it does a large adsorbed molecule, far too high. This sort of step hasn't been checked against measurements on surfaces. With two or more ligands on the atom, one search alone can miss a far lower form. "], "members": [{"member": "1", "note": "[Zr's share of the crystal] + PMe₃ → ZrF₄(PMe₃).", "r²SCAN+rVV10": 1.67, "HSE06-D3(BJ)": 1.38, "rev-vdW-DF2": 1.1, "RPBE": -0.14, "ωB97M-V": 1.76}, {"member": "2", "note": "[Zr's share of the crystal] + 2 PMe₃ → ZrF₄(PMe₃)₂.", "r²SCAN+rVV10": 0.93, "HSE06-D3(BJ)": 0.66, "rev-vdW-DF2": 0.48, "RPBE": -0.28, "ωB97M-V": 1.05}], "agreement": {"margin": 0.03, "all methods but RPBE": {"on_each_member's_sign": {"agree": 2, "disagree": 0}, "on_each_pair's_order": {"agree": 1, "disagree": 0}}, "all methods": {"on_each_member's_sign": {"agree": 0, "disagree": 2}, "on_each_pair's_order": {"agree": 1, "disagree": 0}}, "HSE06-D3(BJ) against r²SCAN+rVV10": {"on_each_member's_sign": {"agree": 2, "disagree": 0}, "on_each_pair's_order": {"agree": 1, "disagree": 0}, "mean_difference": -0.28, "mean_absolute_difference_as_percent_of_the_mean_size": 21.5, "mean_absolute_difference_in_changes_between_members_as_percent_of_their_mean_size": 2.7}, "rev-vdW-DF2 against r²SCAN+rVV10": {"on_each_member's_sign": {"agree": 2, "disagree": 0}, "on_each_pair's_order": {"agree": 1, "disagree": 0}, "mean_difference": -0.51, "mean_absolute_difference_as_percent_of_the_mean_size": 39.2, "mean_absolute_difference_in_changes_between_members_as_percent_of_their_mean_size": 16.2}, "ωB97M-V against r²SCAN+rVV10": {"on_each_member's_sign": {"agree": 2, "disagree": 0}, "on_each_pair's_order": {"agree": 1, "disagree": 0}, "mean_difference": 0.105, "mean_absolute_difference_as_percent_of_the_mean_size": 8.1, "mean_absolute_difference_in_changes_between_members_as_percent_of_their_mean_size": 4.1}, "RPBE against r²SCAN+rVV10": {"on_each_member's_sign": {"agree": 0, "disagree": 2}, "on_each_pair's_order": {"agree": 1, "disagree": 0}, "mean_difference": -1.51, "mean_absolute_difference_as_percent_of_the_mean_size": 116.2, "mean_absolute_difference_in_changes_between_members_as_percent_of_their_mean_size": 81.1}}}]}